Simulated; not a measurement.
{"formula": "Sc2WC3", "space_group": "Pbam", "property": "orbital make-up of the electronic states", "method": {"name": "r²SCAN, with Löwdin's projections of the states", "program": "our DFT code", "known_error": "In our tests on 61 crystals, our DFT code and VASP agreed within 0.05 eV on a centre and 1 point on a share nine times in ten, but another choice of orbitals often changes a share by 10 to 60% of itself, and typically moves a centre by 0.1 eV, or by 0.3 for an early metal's d and 0.7 for a metal's p."}, "notes": ["Our DFT code projects the states on free atoms' orbitals, made orthogonal by Löwdin's method, and our own script averages over energy, so counts and shares are approximate.", "A shell's centre is the mean energy of the middle 80% of its filled states, over all its element's atoms, and its marks are the means around their 10% and 90% points. Its count includes its share of the bonds, so a formally empty shell has one too.", "Energies are from the Fermi level, and states are counted down to −17 eV. A shell may have gaps between its marks, so its centre is a mean and needn't be a level. Weight in a distant band can pull a mark far out, and the centre too.", "Densities of states are of both spins, and are converged to about 5%, except beside narrow peaks and in dips. Those at the Fermi level are averaged over about 0.1 eV, so beside a steep edge they take in its tail.", "The rest of the states lies in shells that aren't named, such as most elements' outer s, or in no orbital, as between the atoms. Most metals' empty p shells aren't projected on, so their neighbours' counts and shares take in part of that weight.", "The d shell of Sc is wide enough to take in part of the neighbours' states, so its weight in the filled states and at the Fermi level can be too high.", "These states are calculated without spin–orbit coupling, which would split W 5d."], "structure": {"cell": {"a": 5.903, "b": 14.558, "c": 3.343}, "sites": [["Sc", "2a", 0, 0, 0], ["Sc", "2d", 0, 0.5, 0.5], ["Sc", "4g", 0.1341, 0.3195, 0], ["W", "4h", 0.1948, 0.1538, 0.5], ["C", "4g", 0.1734, 0.5883, 0], ["C", "4h", 0.1164, 0.778, 0.5], ["C", "4h", 0.1471, 0.8852, 0.5]], "relaxed_in": "r²SCAN", "starting_structure": "a guess, made by putting other elements into another crystal's structure, and relaxing or resizing it with learned potentials"}, "values": {"filled_shells": {"Sc 3d": {"electrons_per_atom": 1.8, "centre_eV": -3.08, "lower_mark_eV": -8.9, "upper_mark_eV": -0.5}, "W 5d": {"electrons_per_atom": 4.7, "centre_eV": -4.22, "lower_mark_eV": null, "upper_mark_eV": -0.9}, "C 2p": {"electrons_per_atom": 3.3, "centre_eV": -4.31, "lower_mark_eV": -7.7, "upper_mark_eV": -1.9}}, "states_at_the_fermi_level_per_eV_per_atom": 0.34, "mean_states_per_eV_per_atom_in_ranges_from_the_fermi_level": {"−1.5 to 0 eV": 0.29, "−0.3 to 0 eV": 0.27, "0 to 0.3 eV": 0.37, "0 to 1.5 eV": 0.34}, "shares_at_the_fermi_level_percent": {"Sc 3d": 45, "W 5d": 31, "C 2p": 19, "the rest": 5}, "states_at_the_fermi_level_per_eV_per_atom_of_its_element": {"Sc 3d": 0.46, "W 5d": 0.65, "C 2p": 0.13}}, "ground_state": {"method": "r²SCAN", "program": "our DFT code", "energy_above_hull_meV_per_atom": 92, "magnetic_order": "none"}, "notes_on_the_results": {"notes": ["Part of W 5d lies far down, among the s bands, which pull its lower mark down to −9.4 eV, so that isn't given as a value.", "Within 1.5 eV of the Fermi level the density of states, per eV and atom and averaged over about 0.1 eV, is highest (0.44) at +1.15 eV. Within 1.5 eV of the Fermi level it is lowest (0.23) at −0.30 eV."]}, "run_times": {"this_property": ["Our DFT code, r²SCAN single point with density of states (24 atoms, 198 k-points, 1,100-point k-mesh for the density of states): 38 s on 16 vCPUs (AMD EPYC)."]}}